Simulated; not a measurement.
{"material": "Fm-3m PtIn₂(110) on R-3c LaAlO₃(10-14)", "family": "metals on semiconductors and insulators", "design": {"substrate": "LaAlO3", "film": "PtIn2", "fit": 1}, "method": "One abrupt interface between two stoichiometric slabs in vacuum, at 0 K, with the film strained to the substrate. Indices are on the axes of each space group's standard setting. Each crystal was relaxed beforehand in r²SCAN+rVV10 in VASP. The learned potential PET-MAD ranked its faces and endings, and with D3 chose the arrangement, and but for magnetic metals and some other magnets set the film's thinning and inner displacements and each slab's far face, which DFT holds as they are. r²SCAN+rVV10 in our DFT code (PAW, 480 eV, dipole correction) relaxed up to 6 Å on each side of the interface, and the same atoms of each slab alone, for up to three pairs of endings. The values are those of the pair with the highest work of separation less the cost of its two cuts, which is the potential's less what the bare slabs gain in DFT. Band edges are those of the unstrained bulk crystals in HSE06, plus any spin–orbit shift from r²SCAN in VASP, lined up by the atoms' potentials in each slab's middle, and followed to the interface along any field there.", "check_against_measurements": {"summary": "The barriers were compared with published measurements on 249 pairs, whatever face was measured and with a pair's two barriers related by its measured gap, and were 0.45 eV off for electrons and 0.53 for holes (root mean square), with the largest misses on wide gaps. Their differences between two substrates under one metal beat predicting none, though for electrons only narrowly without the gaps of over 5 eV, but those between two metals on one substrate didn't: they were 0.44 eV off against 0.38, though 70% of those measured at 0.2 eV or more had the right sign. The works were compared with those of 62 pairs, mostly from liquid drops on ceramics or glass and then raised by 28% (the median by which the solid metals' calculated surface energies exceed their liquids' measured surface tensions), and were 0.76 J/m² too high on average, most of all on nitrides, SiC and diamond, and their differences were worse than predicting none (1.04 against 0.54 J/m²). The dipole is unchecked. Where two metals' barriers were calculated to differ by 0.65 eV or more, the measured difference was typically a third of that, so a ranking of metals is the calculation's, and may not hold in real contacts. The 25 electron barriers that were calculated at 0.6 eV or less, with 1.5 eV or more for holes, were 0.5 eV too low on average. About a fifth of the library was added after this comparison: most of its magnets, ordered alloys and semimetals, every crystal of over 24 atoms, and those with Pr, Nd or a noble gas. Eleven electron barriers with those metals, seven of them Cr's, were then 0.77 eV off, or 0.43 without Cr on BN, which was 2.2 eV too low. Three more were stopped unfinished.", "properties": {"electron barrier": {"bar": "missed, with an error in a change of substrate of 0.63 eV, against a bar of 0.40 and 1.31 for predicting no change", "least_change_taken_as_resolved": "0.65 eV"}, "hole barrier": {"bar": "missed, with an error in a change of substrate of 0.80 eV, against a bar of 0.40 and 1.71 for predicting no change", "least_change_taken_as_resolved": "0.8 eV"}}, "failed": {"a barrier's change between two metals on one substrate": "an error of 0.44 eV, against a bar of 0.40 and 0.38 for predicting no change", "work of separation": "an error in a change of 1.04 J/m², against a bar of 0.45 and 0.54 for predicting no change"}}, "known_limit": "Against measurements of liquid metals on crystals with a gap, this method's works of separation did worse than predicting no change. They are those of ideal, clean faces, and can be many times the measured ones, above all on diamond, SiC and nitrides.", "warnings": ["Nothing tests how far the two crystals would react in time, or whether this interface could be grown. Other faces, endings or oxygen contents can give very different values."], "caution": "Some of these results are doubtful; see the notes after them.", "substrate": {"formula": "LaAlO3", "space_group": "R-3c", "lattice_lengths_A": [5.35, 5.35, 13.066], "face": "(10-14)", "cells_in_the_ending": 1, "outer_planes_before_relaxing": "O₂, La₂Al₂O₂ at 1.3 Å, O₄ at 2.6 Å (the cut goes through a plane of O₄, and leaves it partly filled, with O₂)", "on_the_relaxed_bare_face": "each element's outermost atom lies at a depth of 0.0 Å for O, 0.9 Å for La and 1.1 Å for Al", "hse06_gap_eV": 5.24, "r2scan_rvv10_gap_without_spin_orbit_coupling_eV": 4.34, "spin_orbit_coupling_included": true, "bare_ionisation_energy_eV": 7.55, "bare_electron_affinity_eV": 2.3}, "film": {"formula": "PtIn2", "space_group": "Fm-3m", "lattice_lengths_A": [6.387, 6.387, 6.387], "face": "(110)", "cells_in_the_ending": 1, "outer_planes_before_relaxing": "PtIn₂, PtIn₂ at 2.3 Å", "on_the_relaxed_bare_face": "each element's outermost atom lies at a depth of 0.0 Å for In and 0.2 Å for Pt", "note": "The lattice lengths are the unstrained crystal's, and the bare levels the strained film's.", "bare_work_function_eV": 4.47}, "fit": "3 cells of PtIn₂(110) on 2 of LaAlO₃(10-14), with [1-1-2] along [20-2-1], in 80.9 Å² and 194 atoms; the film is strained by −3.3% and −3.4% in the plane and +3.8% along its normal", "values": {"electron_barrier_eV": 1.42, "hole_barrier_eV": 3.82, "work_of_separation_J_per_m2": 0.84, "shortest_distance_across_A": 2.2, "interface_dipole_eV": 0.75}, "standard_errors": {}, "definitions": {"electron_barrier_eV": "The substrate's conduction edge less the Fermi level.", "hole_barrier_eV": "The Fermi level less the substrate's valence edge.", "work_of_separation_J_per_m2": "The energy to part the interface into two relaxed slabs, with the film still strained.", "shortest_distance_across_A": "The shortest distance between an atom of the substrate and one of the film.", "interface_dipole_eV": "How far joining raises the film's levels against the substrate's, from where a common vacuum level puts them."}, "search": ["the learned potential PET-MAD, with D3's dispersion, relaxed 32 placings of 3 pairs of endings, and has a work of separation of 1.01 J/m² for this one", "LaAlO₃ ends, before relaxing and in one cell of its face, in O₂, La₂Al₂O₂ at 1.3 Å, O₄ at 2.6 Å (the cut goes through a plane of O₄, and leaves it partly filled, with O₂)", "PtIn₂ ends, before relaxing and in one cell of its face, in PtIn₂, PtIn₂ at 2.3 Å"], "other_endings": ["in the same DFT with LaAlO₃ ending in O₂, La₂Al₂O₂ at 1.4 Å, O₄ at 2.7 Å (the cut goes through a plane of O₄, and leaves it partly filled, with O₂), which ranks 0.11 J/m² behind: electron barrier 1.44 eV, hole barrier 3.80 eV, dipole +0.62 eV and work of separation 0.84 J/m², with a bare ionisation energy of 7.66 eV for LaAlO₃ and In–O nearest across (its joined cell's furthest atom, of O, moved 0.65 Å)", "in the same DFT with LaAlO₃ ending in O₂, La₂Al₂O₂ at 1.4 Å, O₄ at 2.7 Å (the cut goes through a plane of O₄, and leaves it partly filled, with O₂), which ranks 0.17 J/m² behind: electron barrier 1.47 eV, hole barrier 3.77 eV, dipole +0.79 eV and work of separation 0.84 J/m², with a bare ionisation energy of 7.46 eV for LaAlO₃ and In–O nearest across (its joined cell's furthest atom, of O, moved 0.51 Å)"], "bonding": "shortest distance across 2.20 Å (In–O, the film's atom first); contacts within 1.17 times their covalent radii and 0.7 Å of both atoms' shortest: In–O 4.9 per nm² at 2.20 Å, Pt–La 3.7 per nm² at 3.32–3.70 Å", "structure": {"cell_A": [[0.0, 7.558, 0.0], [-10.699, 0.0, 0.0], [0.0, 0.0, 46.08]], "symbols": "O O La La Al Al O O O O O O La La Al Al O O O O O O La La Al Al O O O O O O La La Al Al O O O O O O La La Al Al O O O O O O La La Al Al O O O O O O La La Al Al O O O O O O La La Al Al O O O O O O La La Al Al O O O O O O La La Al Al O O O O O O La La Al Al O O O O O O La La Al Al O O O O O O La La Al Al O O O O O O La La Al Al O O O O Pt In In Pt In In Pt In In Pt In In Pt In In Pt In In Pt In In Pt In In Pt In In Pt In In Pt In In Pt In In Pt In In Pt In In Pt In In Pt In In Pt In In Pt In In", "substrate_atoms": 140, "positions_from_the_learned_potential_A": [[-3.67, 3.75, 7.11], [-1.68, 7.53, 7.11], [-2.68, 1.84, 8.06], [-2.67, 5.62, 8.06], [-0.21, 7.52, 8.2], [-10.49, 3.74, 8.2], [-5.31, 1.84, 8.08], [-0.03, 5.63, 8.08], [-1.44, 3.7, 9.21], [-3.91, 7.48, 9.22], [-1.19, 0.0, 9.71], [-4.16, 3.78, 9.71], [-0.01, 5.63, 10.82], [-10.69, 1.85, 10.82], [-2.67, 3.74, 10.79], [-2.68, 7.52, 10.79], [-2.6, 5.63, 10.79], [-2.75, 1.85, 10.79], [-4.13, 7.45, 12.01], [-1.22, 3.67, 12.01], [-3.88, 3.82, 12.28], [-1.47, 0.04, 12.28], [-2.67, 1.86, 13.47], [-2.67, 5.64, 13.47], [-0.0, 7.53, 13.47], [-0.0, 3.75, 13.47], [-5.2, 1.86, 13.47], [-0.15, 5.64, 13.47], [-1.41, 3.65, 14.73], [-3.94, 7.43, 14.73], [-1.26, 0.08, 14.88], [-4.09, 3.86, 14.88], [-0.0, 5.65, 16.14], [-0.0, 1.87, 16.14], [-2.67, 3.76, 16.14], [-2.67, 7.54, 16.14], [-2.52, 5.65, 16.14], [-2.83, 1.87, 16.14], [-4.09, 7.43, 17.4], [-1.26, 3.65, 17.4], [-3.94, 3.87, 17.55], [-1.41, 0.09, 17.55], [-2.67, 1.88, 18.81], [-2.67, 5.65, 18.81], [-0.0, 7.54, 18.81], [-0.0, 3.76, 18.81], [-5.2, 1.88, 18.81], [-0.15, 5.65, 18.81], [-1.45, 3.67, 20.04], [-3.9, 7.49, 20.04], [-1.23, 0.07, 20.29], [-4.12, 3.82, 20.3], [-0.01, 5.69, 21.47], [-0.01, 1.89, 21.44], [-2.67, 3.79, 21.51], [-2.68, 7.53, 21.51], [-2.58, 5.66, 21.47], [-2.75, 1.88, 21.57], [-4.12, 7.46, 22.64], [-1.21, 3.76, 22.62], [-3.85, 3.85, 23.14], [-1.49, 7.56, 23.14], [-2.69, 1.9, 24.22], [-2.66, 5.68, 24.42], [-5.25, 7.53, 24.02], [-5.45, 3.74, 24.16], [-5.33, 1.84, 24.06], [-10.65, 5.67, 24.17], [-1.41, 3.81, 25.26], [-3.99, 7.47, 25.3], [-9.02, 3.75, 7.11], [-7.03, 7.53, 7.11], [-8.03, 1.84, 8.06], [-8.02, 5.62, 8.06], [-5.56, 7.52, 8.2], [-5.14, 3.74, 8.2], [-10.66, 1.84, 8.08], [-5.38, 5.63, 8.08], [-6.79, 3.7, 9.21], [-9.26, 7.48, 9.22], [-6.54, 0.0, 9.71], [-9.51, 3.78, 9.71], [-5.36, 5.63, 10.82], [-5.34, 1.85, 10.82], [-8.02, 3.74, 10.79], [-8.03, 7.52, 10.79], [-7.95, 5.63, 10.79], [-8.1, 1.85, 10.79], [-9.48, 7.45, 12.01], [-6.57, 3.67, 12.01], [-9.23, 3.82, 12.28], [-6.82, 0.04, 12.28], [-8.02, 1.86, 13.47], [-8.02, 5.64, 13.47], [-5.35, 7.53, 13.47], [-5.35, 3.75, 13.47], [-10.55, 1.86, 13.47], [-5.5, 5.64, 13.47], [-6.76, 3.65, 14.73], [-9.29, 7.43, 14.73], [-6.61, 0.08, 14.88], [-9.44, 3.86, 14.88], [-5.35, 5.65, 16.14], [-5.35, 1.87, 16.14], [-8.02, 3.76, 16.14], [-8.02, 7.54, 16.14], [-7.87, 5.65, 16.14], [-8.17, 1.87, 16.14], [-9.44, 7.43, 17.4], [-6.61, 3.65, 17.4], [-9.29, 3.87, 17.55], [-6.76, 0.09, 17.55], [-8.02, 1.88, 18.81], [-8.02, 5.65, 18.81], [-5.35, 7.54, 18.81], [-5.35, 3.76, 18.81], [-10.55, 1.88, 18.81], [-5.5, 5.65, 18.81], [-6.79, 3.69, 20.02], [-9.26, 7.47, 20.02], [-6.58, 0.06, 20.26], [-9.47, 3.84, 20.26], [-5.36, 5.65, 21.47], [-5.33, 1.88, 21.44], [-8.0, 3.79, 21.46], [-8.04, 7.53, 21.46], [-7.94, 5.66, 21.46], [-8.1, 1.88, 21.47], [-9.52, 7.52, 22.61], [-6.52, 3.73, 22.6], [-9.22, 3.85, 23.0], [-6.82, 7.55, 22.99], [-8.03, 1.89, 23.97], [-8.02, 5.67, 24.24], [-10.59, 0.04, 24.16], [-0.1, 3.79, 24.01], [-10.62, 1.93, 24.07], [-5.49, 5.66, 24.17], [-7.05, 3.64, 25.12], [-8.99, 0.11, 25.12], [-8.01, 1.89, 38.76], [-5.31, 1.93, 38.97], [-7.14, 6.89, 38.96], [-8.01, 5.67, 36.53], [-8.88, 0.67, 36.51], [-7.14, 3.12, 36.51], [-8.01, 1.89, 34.19], [-5.31, 1.93, 34.19], [-7.15, 6.89, 34.19], [-8.01, 5.67, 31.91], [-8.88, 0.69, 31.85], [-7.14, 3.1, 31.84], [-8.01, 1.89, 29.41], [-5.28, 2.02, 29.52], [-7.09, 6.93, 29.67], [-8.01, 5.68, 27.49], [-9.03, 0.61, 27.23], [-7.0, 3.18, 27.23], [-0.88, 4.41, 38.76], [-8.87, 4.45, 38.97], [-0.01, 1.85, 38.96], [-0.88, 0.63, 36.53], [-1.75, 3.19, 36.51], [-0.01, 5.64, 36.51], [-0.88, 4.41, 34.19], [-8.87, 4.45, 34.19], [-0.02, 1.85, 34.19], [-0.89, 0.62, 31.87], [-1.74, 3.19, 31.86], [-0.04, 5.62, 31.85], [-0.91, 4.35, 29.48], [-8.93, 4.41, 29.67], [-0.04, 1.77, 29.52], [-1.01, 0.38, 27.02], [-1.64, 3.0, 27.26], [-10.65, 5.54, 27.18], [-4.44, 6.93, 38.76], [-1.74, 6.97, 38.97], [-3.58, 4.37, 38.96], [-4.45, 3.15, 36.53], [-5.31, 5.7, 36.51], [-3.58, 0.6, 36.51], [-4.44, 6.93, 34.19], [-1.74, 6.97, 34.19], [-3.58, 4.37, 34.19], [-4.44, 3.16, 31.87], [-5.28, 5.72, 31.85], [-3.58, 0.6, 31.85], [-4.42, 6.99, 29.47], [-1.73, 6.93, 29.51], [-3.61, 4.42, 29.5], [-4.32, 3.42, 27.01], [-5.36, 5.83, 27.13], [-3.67, 0.81, 27.27]], "relaxed_positions_A": [[-3.67, 3.75, 7.11], [-1.68, 7.53, 7.11], [-2.68, 1.84, 8.06], [-2.67, 5.62, 8.06], [-0.21, 7.52, 8.2], [-10.49, 3.74, 8.2], [-5.31, 1.84, 8.08], [-0.03, 5.63, 8.08], [-1.44, 3.7, 9.21], [-3.91, 7.48, 9.22], [-1.19, 0.0, 9.71], [-4.16, 3.78, 9.71], [-0.01, 5.63, 10.82], [-10.69, 1.85, 10.82], [-2.67, 3.74, 10.79], [-2.68, 7.52, 10.79], [-2.6, 5.63, 10.79], [-2.75, 1.85, 10.79], [-4.13, 7.45, 12.01], [-1.22, 3.67, 12.01], [-3.88, 3.82, 12.28], [-1.47, 0.04, 12.28], [-2.67, 1.86, 13.47], [-2.67, 5.64, 13.47], [0.0, 7.53, 13.47], [0.0, 3.75, 13.47], [-5.2, 1.86, 13.47], [-0.15, 5.64, 13.47], [-1.41, 3.65, 14.73], [-3.94, 7.43, 14.73], [-1.26, 0.08, 14.88], [-4.09, 3.86, 14.88], [0.0, 5.65, 16.14], [0.0, 1.87, 16.14], [-2.67, 3.76, 16.14], [-2.67, 7.54, 16.14], [-2.52, 5.65, 16.14], [-2.83, 1.87, 16.14], [-4.09, 7.43, 17.4], [-1.26, 3.65, 17.4], [-3.94, 3.87, 17.55], [-1.41, 0.09, 17.55], [-2.67, 1.88, 18.81], [-2.67, 5.65, 18.81], [0.0, 7.54, 18.81], [0.0, 3.76, 18.81], [-5.2, 1.88, 18.81], [-0.15, 5.65, 18.81], [-1.47, 3.68, 20.02], [-3.88, 7.48, 20.02], [-1.22, 0.07, 20.3], [-4.13, 3.83, 20.3], [-0.0, 5.69, 21.49], [-0.01, 1.89, 21.46], [-2.67, 3.79, 21.51], [-2.68, 7.54, 21.51], [-2.59, 5.66, 21.49], [-2.75, 1.88, 21.54], [-4.14, 7.48, 22.62], [-1.19, 3.77, 22.61], [-3.85, 3.84, 23.13], [-1.49, 7.57, 23.12], [-2.68, 1.89, 24.25], [-2.66, 5.68, 24.35], [-5.23, 7.54, 24.03], [-5.47, 3.74, 24.15], [-5.34, 1.85, 24.06], [-10.67, 5.67, 24.16], [-1.46, 3.79, 25.25], [-3.89, 7.52, 25.25], [-9.02, 3.75, 7.11], [-7.03, 7.53, 7.11], [-8.03, 1.84, 8.06], [-8.02, 5.62, 8.06], [-5.56, 7.52, 8.2], [-5.14, 3.74, 8.2], [-10.66, 1.84, 8.08], [-5.38, 5.63, 8.08], [-6.79, 3.7, 9.21], [-9.26, 7.48, 9.22], [-6.54, 0.0, 9.71], [-9.51, 3.78, 9.71], [-5.36, 5.63, 10.82], [-5.34, 1.85, 10.82], [-8.02, 3.74, 10.79], [-8.03, 7.52, 10.79], [-7.95, 5.63, 10.79], [-8.1, 1.85, 10.79], [-9.48, 7.45, 12.01], [-6.57, 3.67, 12.01], [-9.23, 3.82, 12.28], [-6.82, 0.04, 12.28], [-8.02, 1.86, 13.47], [-8.02, 5.64, 13.47], [-5.35, 7.53, 13.47], [-5.35, 3.75, 13.47], [-10.55, 1.86, 13.47], [-5.5, 5.64, 13.47], [-6.76, 3.65, 14.73], [-9.29, 7.43, 14.73], [-6.61, 0.08, 14.88], [-9.44, 3.86, 14.88], [-5.35, 5.65, 16.14], [-5.35, 1.87, 16.14], [-8.02, 3.76, 16.14], [-8.02, 7.54, 16.14], [-7.87, 5.65, 16.14], [-8.17, 1.87, 16.14], [-9.44, 7.43, 17.4], [-6.61, 3.65, 17.4], [-9.29, 3.87, 17.55], [-6.76, 0.09, 17.55], [-8.02, 1.88, 18.81], [-8.02, 5.65, 18.81], [-5.35, 7.54, 18.81], [-5.35, 3.76, 18.81], [-10.55, 1.88, 18.81], [-5.5, 5.65, 18.81], [-6.81, 3.68, 20.01], [-9.24, 7.47, 20.02], [-6.57, 0.07, 20.27], [-9.48, 3.84, 20.28], [-5.36, 5.65, 21.49], [-5.33, 1.89, 21.46], [-8.01, 3.79, 21.47], [-8.04, 7.53, 21.47], [-7.94, 5.66, 21.46], [-8.1, 1.88, 21.49], [-9.52, 7.52, 22.61], [-6.52, 3.74, 22.6], [-9.22, 3.86, 23.03], [-6.82, 7.55, 23.02], [-8.03, 1.89, 24.02], [-8.02, 5.67, 24.29], [-10.57, 0.04, 24.16], [-0.11, 3.79, 24.03], [-10.63, 1.93, 24.07], [-5.45, 5.66, 24.16], [-7.03, 3.65, 25.15], [-9.01, 0.1, 25.15], [-8.01, 1.88, 38.85], [-5.31, 1.92, 39.07], [-7.15, 6.88, 39.06], [-8.02, 5.66, 36.62], [-8.89, 0.66, 36.61], [-7.15, 3.11, 36.61], [-8.02, 1.88, 34.29], [-5.31, 1.92, 34.28], [-7.16, 6.88, 34.28], [-8.02, 5.66, 32.01], [-8.89, 0.68, 31.95], [-7.14, 3.09, 31.95], [-8.02, 1.88, 29.53], [-5.28, 1.99, 29.6], [-7.1, 6.92, 29.77], [-8.02, 5.66, 27.61], [-8.94, 0.61, 27.29], [-7.09, 3.15, 27.29], [-0.88, 4.4, 38.85], [-8.88, 4.44, 39.07], [-0.02, 1.84, 39.06], [-0.89, 0.62, 36.62], [-1.75, 3.18, 36.61], [-0.02, 5.63, 36.61], [-0.88, 4.4, 34.29], [-8.88, 4.44, 34.28], [-0.02, 1.84, 34.28], [-0.89, 0.61, 31.96], [-1.75, 3.18, 31.95], [-0.04, 5.6, 31.96], [-0.92, 4.34, 29.57], [-8.93, 4.41, 29.77], [-0.05, 1.77, 29.6], [-0.96, 0.47, 27.21], [-1.68, 3.06, 27.31], [-10.66, 5.57, 27.26], [-4.45, 6.92, 38.85], [-1.75, 6.96, 39.07], [-3.58, 4.36, 39.06], [-4.45, 3.14, 36.62], [-5.32, 5.7, 36.61], [-3.58, 0.59, 36.61], [-4.45, 6.92, 34.29], [-1.75, 6.96, 34.28], [-3.59, 4.36, 34.28], [-4.45, 3.15, 31.96], [-5.3, 5.72, 31.96], [-3.59, 0.58, 31.95], [-4.42, 6.98, 29.57], [-1.72, 6.91, 29.62], [-3.62, 4.41, 29.63], [-4.37, 3.3, 27.21], [-5.38, 5.75, 27.26], [-3.65, 0.7, 27.32]], "largest_force_eV_per_A": 0.077}, "notes_on_the_results": {"warnings": ["LaAlO₃'s bare levels, and so the dipole, are those of its partly filled plane, and may be far from a real surface's. So may the line-up, where the crystals hardly bond."]}, "run_times": ["structure search with the learned potential PET-MAD and D3 (194 atoms): 789 s on 16 vCPUs (AMD EPYC).", "r²SCAN+rVV10 potentials and edges of a bulk crystal in our DFT code (10 atoms): 9 s on 16 vCPUs (Intel Xeon).", "HSE06 band edges of a bulk crystal in our DFT code (10 atoms): 6 s on 16 vCPUs (AMD EPYC).", "r²SCAN+rVV10 relaxation of a slab in our DFT code, 7 runs (54 to 194 atoms): 39 to 835 s each on 16 vCPUs (AMD EPYC).", "r²SCAN+rVV10 single point of a slab in our DFT code, 3 runs (194 atoms): 182 to 410 s each on 60 vCPUs (AMD EPYC, Intel Xeon).", "r²SCAN+rVV10 single point of a slab in our DFT code, 4 runs (54 to 140 atoms): 93 to 215 s each on 16 vCPUs (AMD EPYC, Intel Xeon)."]}